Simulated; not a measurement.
{"formula": "Ta4Ni3Te16", "space_group": "C2/m", "property": "orbital make-up of the electronic states", "method": {"name": "r²SCAN+rVV10, with Löwdin's projections of the states", "program": "our DFT code", "known_error": "In our tests on 61 crystals, our DFT code and VASP agreed within 0.05 eV on a centre and 1 point on a share nine times in ten, but another choice of orbitals often changes a share by 10 to 60% of itself, and typically moves a centre by 0.1 eV, or by 0.3 for an early metal's d and 0.7 for a metal's p."}, "notes": ["Our DFT code projects the states on free atoms' orbitals, made orthogonal by Löwdin's method, and our own script averages over energy, so counts and shares are approximate.", "A shell's centre is the mean energy of the middle 80% of its filled states, over all its element's atoms, and its marks are the means around their 10% and 90% points. Its count includes its share of the bonds, so a formally empty shell has one too.", "Energies are from the Fermi level, and states are counted down to −12 eV, or −17 for Ta 5d, Te 5s and Te 5p. A shell may have gaps between its marks, so its centre is a mean and needn't be a level. Weight in a distant band can pull a mark far out, and the centre too.", "Densities of states are of both spins, and are converged to about 5%, except beside narrow peaks and in dips. Those at the Fermi level are averaged over about 0.1 eV, so beside a steep edge they take in its tail.", "The rest of the states lies in shells that aren't named, such as most elements' outer s, or in no orbital, as between the atoms. Most metals' empty p shells aren't projected on, so their neighbours' counts and shares take in part of that weight.", "These states are calculated without spin–orbit coupling, which would split Ta 5d and Te 5p."], "values": {"filled_shells": {"Ni 3d": {"electrons_per_atom": 8.9, "centre_eV": -2.09, "lower_mark_eV": -3.6, "upper_mark_eV": -1.0}, "Ta 5d": {"electrons_per_atom": 4.1, "centre_eV": -2.86, "lower_mark_eV": null, "upper_mark_eV": -0.8}, "Te 5s": {"electrons_per_atom": 1.9, "centre_eV": -11.44, "lower_mark_eV": -12.8, "upper_mark_eV": -7.2}, "Te 5p": {"electrons_per_atom": 4.2, "centre_eV": -3.18, "lower_mark_eV": -5.6, "upper_mark_eV": -0.9}}, "states_at_the_fermi_level_per_eV_per_atom": 0.22, "mean_states_per_eV_per_atom_in_ranges_from_the_fermi_level": {"−1.5 to 0 eV": 0.7, "−0.3 to 0 eV": 0.27, "0 to 0.3 eV": 0.19, "0 to 1.5 eV": 0.43}, "shares_at_the_fermi_level_percent": {"Te 5p": 59, "Ta 5d": 25, "Ni 3d": 10, "Te 5s": 2, "the rest": 4}, "states_at_the_fermi_level_per_eV_per_atom_of_its_element": {"Ni 3d": 0.17, "Ta 5d": 0.32, "Te 5s": 0.006, "Te 5p": 0.19}}, "structure": {"cell": {"a": 21.244, "b": 3.705, "c": 17.719, "beta": 118.95}, "sites": [["Ni", "2a", 0, 0, 0], ["Ni", "4i", 0.166, 0, 0.6794], ["Ta", "4i", 0.2967, 0, 0.4212], ["Ta", "4i", 0.4192, 0, 0.1483], ["Te", "4i", 0.0201, 0, 0.2643], ["Te", "4i", 0.0946, 0, 0.5134], ["Te", "4i", 0.1207, 0, 0.9879], ["Te", "4i", 0.1899, 0, 0.8795], ["Te", "4i", 0.2397, 0, 0.2504], ["Te", "4i", 0.3091, 0, 0.5927], ["Te", "4i", 0.417, 0, 0.3132], ["Te", "4i", 0.4584, 0, 0.8879]], "relaxed_in": "r²SCAN+rVV10", "starting_structure": "a guess, made by putting other elements into another crystal's structure, and relaxing or resizing it with learned potentials"}, "ground_state": {"method": "r²SCAN+rVV10", "program": "our DFT code", "energy_above_hull_meV_per_atom": 17, "magnetic_order": "none"}, "notes_on_the_results": {"notes": ["Part of Ta 5d lies far down, among the s bands, which pull its lower mark down to −7.9 eV, so that isn't given as a value.", "Within 1.5 eV of the Fermi level the density of states, per eV and atom and averaged over about 0.1 eV, is highest (1.26) at the lower end of that range. Within 1.5 eV of the Fermi level it is lowest (0.16) at +0.20 eV."]}, "run_times": {"this_property": ["Our DFT code, r²SCAN+rVV10 single point with density of states (23 atoms, 10×10×10 k-mesh, 18×18×18 k-mesh for the density of states): 32 min on 16 vCPUs (Intel Xeon)."]}}